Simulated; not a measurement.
{"formula": "SrLa3V4O16", "space_group": "P-4m2", "property": "a calculation that gave no result", "of": {"calculation": "the phonons' Boltzmann equation", "settings": {"functional": "r2SCAN", "temperature": 300, "grain": 100}}, "method": {"name": "the phonons' Boltzmann equation, for the crystal as relaxed in r²SCAN", "program": "dft"}, "notes": ["The remaining notes are on the crystal's structure and ground state.", "Without a U, r²SCAN can turn an insulating oxide or halide with moments into a metal.", "r²SCAN can give a metal moments that are too large, or that the real one lacks, and can choose the wrong order."], "caution": "The crystal's structure or ground state is in some doubt; see the notes after the results.", "structure": {"cell": {"a": 7.488, "c": 6.569}, "sites": [["Sr", "1a", 0, 0, 0], ["La", "1c", 0.5, 0.5, 0.5], ["La", "2g", 0, 0.5, 0.2433], ["V", "1b", 0.5, 0.5, 0], ["V", "1d", 0, 0, 0.5], ["V", "2g", 0, 0.5, 0.7439], ["O", "4j", 0.1808, 0, 0.6589], ["O", "4j", 0.3257, 0, 0.0909], ["O", "4k", 0.1778, 0.5, 0.5774], ["O", "4k", 0.3234, 0.5, 0.1651]], "relaxed_in": "r²SCAN", "starting_structure": "a guess, made by putting other elements into another crystal's structure, and relaxing or resizing it with learned potentials"}, "ground_state": {"method": "r²SCAN", "program": "dft", "energy_above_hull_meV_per_atom": 65, "magnetic_order": "ferromagnetic", "kind_of_order_is_decided_in_this_method": false}, "notes_on_the_results": {"notes": ["The conductivity isn't settled, since in 2 of the first 2 pairs of displaced supercells the electrons settled with other magnetic moments than the crystal's at rest. The supercells have other k-points and another smearing than the ground state, which can change a metal's moments too.", "The remaining notes are on the crystal's structure and ground state.", "The magnetic order is undecided, since a rougher run with opposed spins, which are slight within the atomic spheres, ended near or below parallel spins and wasn't followed up.", "The ground state's Fermi level lies about 0.1 eV below a gap of about 3.4 eV, with 1 hole between them for every 24 atoms. A functional without exact exchange, or a high symmetry, can spread out a carrier that the real crystal traps."]}, "run_times": {"this_calculation": ["Drawing of randomly displaced supercells: 2 s on 4 vCPUs (Intel Xeon).", "r²SCAN single point, 4 runs (spin-polarised): from 92 s (72 atoms, 18 k-points) to 4.0 min (120 atoms, 12 k-points) on 16 vCPUs (AMD EPYC), summing to 9.8 min.", "Together these used 2.6 vCPU-hours."]}}